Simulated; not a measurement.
{"material": "P6/mmm HfB₂(0001) on P-3m1 CaCd₂Sb₂(0001)", "family": "metals on semiconductors and insulators", "design": {"substrate": "CaCd2Sb2", "film": "HfB2", "fit": 1}, "method": "One abrupt interface between two stoichiometric slabs in vacuum, at 0 K, with the film strained to the substrate. Indices are on the axes of each space group's standard setting. Each crystal was relaxed beforehand in r²SCAN+rVV10 in VASP. The learned potential PET-MAD ranked its faces and endings, and with D3 chose the arrangement, and but for magnetic metals and some other magnets set the film's thinning and inner displacements and each slab's far face, which DFT holds as they are. r²SCAN+rVV10 in our DFT code (PAW, 480 eV, dipole correction) relaxed up to 6 Å on each side of the interface, and the same atoms of each slab alone, for up to three pairs of endings. The values are those of the pair with the highest work of separation less the cost of its two cuts, which is the potential's less what the bare slabs gain in DFT. Band edges are those of the unstrained bulk crystals in HSE06, plus any spin–orbit shift from r²SCAN in VASP, lined up by the atoms' potentials in each slab's middle, and followed to the interface along any field there.", "check_against_measurements": {"summary": "The barriers were compared with published measurements on 249 pairs, whatever face was measured and with a pair's two barriers related by its measured gap, and were 0.45 eV off for electrons and 0.53 for holes (root mean square), with the largest misses on wide gaps. Their differences between two substrates under one metal beat predicting none, though for electrons only narrowly without the gaps of over 5 eV, but those between two metals on one substrate didn't: they were 0.44 eV off against 0.38, though 70% of those measured at 0.2 eV or more had the right sign. The works were compared with those of 62 pairs, mostly from liquid drops on ceramics or glass and then raised by 28% (the median by which the solid metals' calculated surface energies exceed their liquids' measured surface tensions), and were 0.76 J/m² too high on average, most of all on nitrides, SiC and diamond, and their differences were worse than predicting none (1.04 against 0.54 J/m²). The dipole is unchecked. Where two metals' barriers were calculated to differ by 0.65 eV or more, the measured difference was typically a third of that, so a ranking of metals is the calculation's, and may not hold in real contacts. The 25 electron barriers that were calculated at 0.6 eV or less, with 1.5 eV or more for holes, were 0.5 eV too low on average. About a fifth of the library was added after this comparison: most of its magnets, ordered alloys and semimetals, every crystal of over 24 atoms, and those with Pr, Nd or a noble gas. Eleven electron barriers with those metals, seven of them Cr's, were then 0.77 eV off, or 0.43 without Cr on BN, which was 2.2 eV too low. Three more were stopped unfinished.", "properties": {"electron barrier": {"bar": "missed, with an error in a change of substrate of 0.63 eV, against a bar of 0.40 and 1.31 for predicting no change", "least_change_taken_as_resolved": "0.65 eV"}, "hole barrier": {"bar": "missed, with an error in a change of substrate of 0.80 eV, against a bar of 0.40 and 1.71 for predicting no change", "least_change_taken_as_resolved": "0.8 eV"}}, "failed": {"a barrier's change between two metals on one substrate": "an error of 0.44 eV, against a bar of 0.40 and 0.38 for predicting no change", "work of separation": "an error in a change of 1.04 J/m², against a bar of 0.45 and 0.54 for predicting no change"}}, "known_limit": "Against measurements of liquid metals on crystals with a gap, this method's works of separation did worse than predicting no change. They are those of ideal, clean faces, and can be many times the measured ones, above all on diamond, SiC and nitrides.", "warnings": ["Nothing tests how far the two crystals would react in time, or whether this interface could be grown. Other faces, endings or oxygen contents can give very different values."], "caution": "Some of these results are doubtful; see the notes after them.", "substrate": {"formula": "CaCd2Sb2", "space_group": "P-3m1", "lattice_lengths_A": [4.666, 4.666, 7.579], "face": "(0001)", "cells_in_the_ending": 1, "outer_planes_before_relaxing": "Cd, Sb at 1.0 Å, Ca at 2.8 Å", "on_the_relaxed_bare_face": "each element's outermost atom lies at a depth of 0.0 Å for Cd, 0.5 Å for Sb and 2.5 Å for Ca", "hse06_gap_eV": 0.58, "r2scan_rvv10_gap_without_spin_orbit_coupling_eV": 0.54, "spin_orbit_coupling_included": true, "bare_ionisation_energy_eV": 4.0, "bare_electron_affinity_eV": 3.42}, "film": {"formula": "HfB2", "space_group": "P6/mmm", "lattice_lengths_A": [3.133, 3.133, 3.475], "face": "(0001)", "cells_in_the_ending": 1, "outer_planes_before_relaxing": "Hf, B₂ at 1.7 Å", "on_the_relaxed_bare_face": "each element's outermost atom lies at a depth of 0.0 Å for Hf and 1.7 Å for B", "note": "The lattice lengths are the unstrained crystal's, and the bare levels the strained film's.", "bare_work_function_eV": 4.83}, "fit": "9 cells of HfB₂(0001) on 4 of CaCd₂Sb₂(0001), with [2-1-10] along [11-20], in 75.4 Å² and 168 atoms; the film is strained by −0.7% and −0.7% in the plane and +0.6% along its normal", "values": {"electron_barrier_eV": 0.45, "hole_barrier_eV": 0.13, "work_of_separation_J_per_m2": 2.36, "shortest_distance_across_A": 2.89, "interface_dipole_eV": 0.97}, "standard_errors": {}, "definitions": {"electron_barrier_eV": "The substrate's conduction edge less the Fermi level.", "hole_barrier_eV": "The Fermi level less the substrate's valence edge.", "work_of_separation_J_per_m2": "The energy to part the interface into two relaxed slabs, with the film still strained.", "shortest_distance_across_A": "The shortest distance between an atom of the substrate and one of the film.", "interface_dipole_eV": "How far joining raises the film's levels against the substrate's, from where a common vacuum level puts them."}, "search": ["the learned potential PET-MAD, with D3's dispersion, relaxed 32 placings of 2 pairs of endings, and has a work of separation of 2.78 J/m² for this one", "CaCd₂Sb₂ ends, before relaxing and in one cell of its face, in Cd, Sb at 1.0 Å, Ca at 2.8 Å", "HfB₂ ends, before relaxing and in one cell of its face, in Hf, B₂ at 1.7 Å"], "other_endings": ["in the same DFT with HfB₂ ending in B₂, Hf at 1.7 Å, which ranks 0.71 J/m² behind: electron barrier 0.70 eV, hole barrier −0.12 eV, dipole +2.14 eV and work of separation 1.70 J/m², with a bare work function of 6.26 eV for HfB₂ and B–Cd nearest across (its joined cell's furthest atom, of Sb, moved 0.66 Å; less sure, for charge in r²SCAN's own bands and a negative barrier)"], "bonding": "shortest distance across 2.89 Å (Hf–Cd, the film's atom first); contacts within 1.17 times their covalent radii and 0.7 Å of both atoms' shortest: Hf–Cd 15.9 per nm² at 2.89–3.12 Å, Hf–Sb 11.9 per nm² at 2.95–3.21 Å", "structure": {"cell_A": [[9.332, 0.0, 0.0], [-4.666, 8.081, 0.0], [0.0, 0.0, 48.0]], "symbols": "Cd Sb Ca Sb Cd Cd Sb Ca Sb Cd Cd Sb Ca Sb Cd Cd Sb Ca Sb Cd Cd Sb Ca Sb Cd Cd Sb Ca Sb Cd Cd Sb Ca Sb Cd Cd Sb Ca Sb Cd Cd Sb Ca Sb Cd Cd Sb Ca Sb Cd Cd Sb Ca Sb Cd Cd Sb Ca Sb Cd B B Hf B B Hf B B Hf B B Hf B B Hf B B Hf B B Hf B B Hf B B Hf B B Hf B B Hf B B Hf B B Hf B B Hf B B Hf B B Hf B B Hf B B Hf B B Hf B B Hf B B Hf B B Hf B B Hf B B Hf B B Hf B B Hf B B Hf B B Hf B B Hf B B Hf B B Hf B B Hf B B Hf B B Hf B B Hf B B Hf", "substrate_atoms": 60, "positions_from_the_learned_potential_A": [[2.33, 1.35, 6.68], [-0.0, 2.7, 7.22], [0.0, 0.0, 9.19], [2.33, 1.35, 10.96], [-0.0, 2.69, 11.97], [2.33, 1.35, 13.94], [-0.0, 2.69, 14.95], [0.0, 0.0, 16.74], [2.33, 1.35, 18.54], [-0.0, 2.69, 19.55], [2.33, 1.35, 21.52], [-0.0, 2.75, 22.53], [0.0, 0.07, 23.95], [2.94, 1.13, 26.8], [-0.01, 1.35, 26.88], [-0.0, 5.39, 6.68], [-2.34, 6.74, 7.22], [-2.33, 4.04, 9.19], [-0.0, 5.39, 10.96], [-2.33, 6.73, 11.97], [-0.0, 5.39, 13.94], [-2.33, 6.73, 14.95], [-2.33, 4.04, 16.74], [-0.0, 5.39, 18.54], [-2.33, 6.73, 19.55], [-0.0, 5.39, 21.52], [-2.3, 6.71, 22.52], [7.2, 3.56, 24.75], [-0.01, 4.77, 26.94], [-2.85, 6.38, 26.91], [7.0, 1.35, 6.68], [4.66, 2.7, 7.22], [4.67, 0.0, 9.19], [7.0, 1.35, 10.96], [4.67, 2.69, 11.97], [7.0, 1.35, 13.94], [4.67, 2.69, 14.95], [4.67, -0.0, 16.74], [7.0, 1.35, 18.54], [4.67, 2.69, 19.55], [7.0, 1.35, 21.52], [4.66, 2.7, 22.58], [-0.01, 8.03, 24.28], [6.38, 1.12, 26.8], [4.66, 3.58, 27.02], [4.66, 5.39, 6.68], [2.33, 6.74, 7.22], [2.33, 4.04, 9.19], [4.67, 5.39, 10.96], [2.33, 6.73, 11.97], [4.67, 5.39, 13.94], [2.33, 6.73, 14.95], [2.33, 4.04, 16.74], [4.67, 5.39, 18.54], [2.33, 6.73, 19.55], [4.67, 5.39, 21.52], [2.3, 6.71, 22.52], [2.12, 3.57, 24.75], [4.66, 5.4, 25.01], [2.84, 6.37, 26.91], [6.22, 4.63, 41.32], [4.67, 3.73, 41.32], [4.66, 5.53, 39.7], [6.22, 4.63, 37.95], [4.66, 3.73, 37.95], [4.66, 5.53, 36.23], [6.22, 4.63, 34.48], [4.66, 3.74, 34.48], [4.66, 5.53, 32.75], [6.21, 4.63, 31.03], [4.66, 3.73, 31.02], [4.66, 5.53, 29.33], [0.0, 4.63, 41.32], [-1.56, 3.73, 41.32], [-1.56, 5.53, 39.7], [-0.0, 4.63, 37.95], [-1.56, 3.73, 37.95], [-1.56, 5.53, 36.23], [-0.0, 4.63, 34.48], [-1.56, 3.74, 34.48], [-1.56, 5.54, 32.75], [-0.0, 4.64, 31.04], [-1.56, 3.74, 31.04], [-1.56, 5.52, 29.36], [3.11, 4.63, 41.32], [1.55, 3.73, 41.32], [1.55, 5.53, 39.7], [3.11, 4.63, 37.95], [1.55, 3.73, 37.95], [1.55, 5.53, 36.23], [3.11, 4.63, 34.48], [1.55, 3.74, 34.48], [1.55, 5.54, 32.75], [3.11, 4.63, 31.03], [1.55, 3.74, 31.04], [1.55, 5.52, 29.37], [7.78, 1.94, 41.32], [6.22, 1.04, 41.32], [6.22, 2.84, 39.7], [7.77, 1.94, 37.95], [6.22, 1.04, 37.95], [6.22, 2.84, 36.23], [7.77, 1.94, 34.48], [6.22, 1.04, 34.48], [6.22, 2.83, 32.74], [7.78, 1.94, 31.02], [6.22, 1.03, 31.0], [6.23, 2.84, 29.34], [1.56, 1.94, 41.32], [-0.0, 1.04, 41.32], [-0.0, 2.84, 39.7], [1.55, 1.94, 37.95], [-0.0, 1.04, 37.95], [-0.0, 2.84, 36.23], [1.55, 1.94, 34.48], [-0.0, 1.04, 34.48], [-0.0, 2.84, 32.75], [1.55, 1.94, 31.02], [-0.0, 1.04, 31.03], [-0.0, 2.87, 29.37], [4.67, 1.94, 41.32], [3.11, 1.04, 41.32], [3.11, 2.84, 39.7], [4.66, 1.94, 37.95], [3.11, 1.04, 37.95], [3.11, 2.84, 36.23], [4.66, 1.94, 34.48], [3.11, 1.04, 34.48], [3.11, 2.83, 32.74], [4.66, 1.93, 31.0], [3.11, 1.04, 31.0], [3.09, 2.84, 29.34], [4.67, 7.33, 41.32], [3.11, 6.43, 41.32], [7.77, 0.14, 39.7], [4.66, 7.33, 37.95], [3.11, 6.43, 37.95], [7.77, 0.14, 36.23], [4.66, 7.33, 34.48], [3.11, 6.43, 34.48], [7.77, 0.15, 32.75], [4.66, 7.33, 31.02], [3.11, 6.43, 31.03], [7.79, 0.14, 29.31], [-1.55, 7.33, 41.32], [-3.11, 6.43, 41.32], [1.55, 0.14, 39.7], [-1.56, 7.33, 37.95], [-3.11, 6.43, 37.95], [1.55, 0.14, 36.23], [-1.56, 7.33, 34.48], [-3.11, 6.43, 34.48], [1.56, 0.15, 32.75], [-1.56, 7.33, 31.01], [-3.12, 6.43, 31.03], [1.53, 0.14, 29.31], [1.56, 7.33, 41.32], [-0.0, 6.43, 41.32], [4.66, 0.14, 39.7], [1.55, 7.33, 37.95], [-0.0, 6.43, 37.95], [4.66, 0.14, 36.23], [1.55, 7.33, 34.48], [-0.0, 6.43, 34.48], [4.66, 0.15, 32.73], [1.55, 7.33, 31.01], [-0.0, 6.44, 31.01], [4.66, 0.14, 29.26]], "relaxed_positions_A": [[2.33, 1.35, 6.68], [-0.0, 2.7, 7.22], [0.0, 0.0, 9.19], [2.33, 1.35, 10.96], [0.0, 2.69, 11.97], [2.33, 1.35, 13.94], [0.0, 2.69, 14.95], [0.0, 0.0, 16.74], [2.33, 1.35, 18.54], [0.0, 2.69, 19.55], [2.33, 1.35, 21.52], [0.0, 2.75, 22.52], [0.01, 0.06, 23.93], [2.87, 1.25, 26.82], [-0.02, 1.05, 26.96], [-0.0, 5.39, 6.68], [-2.34, 6.74, 7.22], [-2.33, 4.04, 9.19], [0.0, 5.39, 10.96], [-2.33, 6.73, 11.97], [0.0, 5.39, 13.94], [-2.33, 6.73, 14.95], [-2.33, 4.04, 16.74], [0.0, 5.39, 18.54], [-2.33, 6.73, 19.55], [0.0, 5.39, 21.52], [-2.28, 6.71, 22.51], [7.21, 3.67, 24.73], [0.0, 4.97, 26.96], [-2.89, 6.37, 26.99], [7.0, 1.35, 6.68], [4.66, 2.7, 7.22], [4.67, 0.0, 9.19], [7.0, 1.35, 10.96], [4.67, 2.69, 11.97], [7.0, 1.35, 13.94], [4.67, 2.69, 14.95], [4.67, 0.0, 16.74], [7.0, 1.35, 18.54], [4.67, 2.69, 19.55], [7.0, 1.35, 21.52], [4.67, 2.69, 22.56], [-0.0, 8.07, 24.34], [6.41, 1.24, 26.85], [4.66, 3.66, 27.09], [4.66, 5.39, 6.68], [2.33, 6.74, 7.22], [2.33, 4.04, 9.19], [4.67, 5.39, 10.96], [2.33, 6.73, 11.97], [4.67, 5.39, 13.94], [2.33, 6.73, 14.95], [2.33, 4.04, 16.74], [4.67, 5.39, 18.54], [2.33, 6.73, 19.55], [4.67, 5.39, 21.52], [2.29, 6.71, 22.52], [2.11, 3.69, 24.72], [4.67, 5.41, 25.02], [2.92, 6.39, 27.0], [6.22, 4.62, 41.4], [4.66, 3.72, 41.4], [4.66, 5.52, 39.78], [6.22, 4.62, 38.03], [4.66, 3.72, 38.03], [4.66, 5.52, 36.31], [6.22, 4.62, 34.56], [4.66, 3.73, 34.56], [4.66, 5.52, 32.82], [6.22, 4.63, 31.08], [4.66, 3.73, 31.08], [4.66, 5.52, 29.41], [0.0, 4.62, 41.4], [-1.56, 3.72, 41.4], [-1.56, 5.52, 39.78], [-0.0, 4.62, 38.03], [-1.56, 3.72, 38.03], [-1.56, 5.52, 36.31], [-0.0, 4.62, 34.56], [-1.56, 3.73, 34.56], [-1.56, 5.52, 32.81], [-0.0, 4.62, 31.07], [-1.56, 3.72, 31.08], [-1.56, 5.51, 29.41], [3.11, 4.62, 41.4], [1.55, 3.72, 41.4], [1.55, 5.52, 39.78], [3.11, 4.62, 38.03], [1.55, 3.72, 38.03], [1.55, 5.52, 36.31], [3.11, 4.62, 34.56], [1.55, 3.73, 34.56], [1.55, 5.52, 32.82], [3.11, 4.63, 31.08], [1.55, 3.72, 31.08], [1.55, 5.51, 29.41], [7.78, 1.93, 41.4], [6.22, 1.03, 41.4], [6.22, 2.83, 39.78], [7.77, 1.93, 38.03], [6.22, 1.03, 38.03], [6.22, 2.83, 36.31], [7.77, 1.93, 34.56], [6.22, 1.03, 34.56], [6.22, 2.83, 32.81], [7.78, 1.93, 31.07], [6.21, 1.03, 31.06], [6.22, 2.83, 29.4], [1.56, 1.93, 41.4], [-0.0, 1.03, 41.4], [-0.0, 2.83, 39.78], [1.55, 1.93, 38.03], [-0.0, 1.03, 38.03], [-0.0, 2.83, 36.31], [1.55, 1.93, 34.56], [-0.0, 1.03, 34.56], [-0.0, 2.83, 32.82], [1.55, 1.93, 31.07], [-0.0, 1.03, 31.07], [0.01, 2.85, 29.34], [4.67, 1.93, 41.4], [3.11, 1.03, 41.4], [3.11, 2.83, 39.78], [4.66, 1.93, 38.03], [3.11, 1.03, 38.03], [3.11, 2.83, 36.31], [4.66, 1.93, 34.56], [3.11, 1.03, 34.56], [3.11, 2.82, 32.82], [4.66, 1.92, 31.06], [3.11, 1.03, 31.06], [3.1, 2.83, 29.4], [4.67, 7.32, 41.4], [3.11, 6.42, 41.4], [7.77, 0.13, 39.78], [4.66, 7.32, 38.03], [3.11, 6.42, 38.03], [7.77, 0.14, 36.31], [4.66, 7.32, 34.56], [3.11, 6.42, 34.56], [7.77, 0.14, 32.82], [4.66, 7.32, 31.08], [3.11, 6.43, 31.08], [7.77, 0.14, 29.39], [-1.55, 7.32, 41.4], [-3.11, 6.42, 41.4], [1.55, 0.13, 39.78], [-1.56, 7.32, 38.03], [-3.11, 6.42, 38.03], [1.55, 0.14, 36.31], [-1.56, 7.32, 34.56], [-3.11, 6.42, 34.56], [1.55, 0.14, 32.81], [-1.55, 7.32, 31.05], [-3.12, 6.42, 31.08], [1.55, 0.14, 29.38], [1.56, 7.32, 41.4], [-0.0, 6.42, 41.4], [4.66, 0.13, 39.78], [1.55, 7.32, 38.03], [-0.0, 6.42, 38.03], [4.66, 0.14, 36.31], [1.55, 7.32, 34.56], [-0.0, 6.42, 34.56], [4.66, 0.14, 32.81], [1.55, 7.32, 31.06], [-0.0, 6.43, 31.06], [4.66, 0.13, 29.25]], "largest_force_eV_per_A": 0.038}, "notes_on_the_results": {"warnings": ["The joined cell has rearranged, moving an atom of Cd in CaCd₂Sb₂ by 1.6 Å, and another search could end elsewhere."]}, "run_times": ["structure search with the learned potential PET-MAD and D3 (168 atoms): 154 s on 16 vCPUs (Intel Xeon).", "r²SCAN+rVV10 potentials and edges of a bulk crystal in our DFT code (5 atoms): 4 s on 16 vCPUs (AMD EPYC).", "HSE06 band edges of a bulk crystal in our DFT code (5 atoms): 7 s on 16 vCPUs (AMD EPYC).", "r²SCAN+rVV10 relaxation of a slab in our DFT code, 5 runs (60 to 168 atoms): 68 to 530 s each on 16 vCPUs (AMD EPYC).", "r²SCAN+rVV10 single point of a slab in our DFT code, 5 runs (60 to 168 atoms): 118 to 555 s each on 16 vCPUs (AMD EPYC, Intel Xeon)."]}